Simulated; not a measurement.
{"formula": "Zr3TcHg2", "space_group": "P4/mmm", "property": "Bader charges", "method": {"name": "r²SCAN, with Bader's analysis of the density", "program": "our DFT code", "known_error": "In our tests on over 100 crystals, our DFT code's and VASP's mean charges of an element differed by 0.01 e in the median, and by about 0.3 e at most, in perchlorates, where our DFT code's match a calculation with all the electrons."}, "notes": ["Sites are numbered by element in the order of the structure's list, and are given only where an element's atoms differ by 0.05 e or more.", "A Bader charge is not an oxidation state: in a salt it's usually smaller, and in an alloy it also counts how the atoms share the space.", "Our own script averages the atoms' charges, and gives any maximum of the density on a bond between two like atoms of a non-metal or metalloid to those atoms.", "Electrons between the atoms, as in an electride, count as an atom's unless the density has a maximum there.", "The values leave out spin–orbit coupling."], "caution": "The crystal's structure or ground state is in some doubt; see the notes after the results.", "structure": {"cell": {"a": 3.354, "c": 10.828}, "sites": [["Zr", "1a", 0, 0, 0], ["Zr", "2g", 0, 0, 0.3567], ["Tc", "1d", 0.5, 0.5, 0.5], ["Hg", "2h", 0.5, 0.5, 0.178]], "relaxed_in": "r²SCAN", "starting_structure": "a guess, made by putting other elements into another crystal's structure, and relaxing or resizing it with learned potentials"}, "values": {"mean_charges_e": {"Zr": 1.36, "Tc": -1.57, "Hg": -1.26}, "charges_of_unlike_sites_e": {"Zr1": 1.3, "Zr2": 1.39}, "mean_basin_volumes_Å3": {"Zr": 15.5, "Tc": 23.0, "Hg": 26.2}}, "ground_state": {"method": "r²SCAN", "program": "our DFT code", "energy_above_hull_meV_per_atom": 0, "magnetic_order": "antiferromagnetic", "kind_of_order_is_decided_in_this_method": false}, "notes_on_the_results": {"notes": ["The remaining notes are on the crystal's structure and ground state.", "The magnetic order is undecided, since the lowest states are too close to rank with confidence. DFT often gives a metal weak moments that the real one lacks, so this one's may not be real.", "The moments vanish in a run with spin–orbit coupling, so the magnetic order that is given may exist only without it."]}, "run_times": {"this_property": ["Our DFT code, r²SCAN single point with Bader charges (12 atoms, 384 k-points, spin-polarised): 70 s on 16 vCPUs (Intel Xeon)."]}}